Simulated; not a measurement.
{"material": "amorphous Si₅₇Sc₂₃Al₁₁La₉ oxynitride with 31% N", "family": "silicate, aluminate and oxynitride glasses", "design": {"Al": 11, "Mg": 0, "Sr": 0, "La": 9, "Y": 0, "Sc": 23, "Ta": 0, "Ti": 0, "nitrogen": 31}, "nominal_atomic_percent": {"Si": 22.39, "Sc": 9.04, "Al": 4.32, "La": 3.54, "O": 41.89, "N": 18.82}, "method": "One small cell of this glass, which a learned potential quenched from the melt. r²SCAN in the DFT code relaxed the atoms without spin, in a cell whose volume the potential had set, and HSE06 was run on the result. A gap lies between a cell's highest filled and lowest empty levels at Γ, so tail and defect states count. The formation energy is from the elements' crystals and O₂ and N₂ molecules, with no correction. The quench is many orders of magnitude faster than any real melt's, and the glass has no hydrogen or pores, so a deposited film may be denser or lighter. This composition may crystallise, unmix or lose nitrogen when it is really melted.", "check_against_measurements": "None of these values has been checked against measurements.", "atoms_in_the_cell": {"Al": 4, "La": 2, "N": 15, "O": 33, "Sc": 7, "Si": 18}, "shows_crystalline_order": false, "formation_energy_ev_per_atom": -2.563, "r2scan_gap_ev": 3.174, "hse06_gap_ev": 4.46, "relaxation": {"converged": true, "steps": 10, "energy_change_ev": -0.214, "largest_force_left_ev_per_angstrom": 0.038}, "structure_from_the_learned_potential": {"cubic_cell_side_angstrom": 9.994, "positions_angstrom": {"Al": [[8.885, 9.619, 4.265], [9.178, 6.282, 3.892], [2.828, 8.748, 3.253], [6.427, 5.745, 6.642]], "La": [[6.138, 2.601, 7.131], [1.551, 2.73, 8.012]], "N": [[9.991, 1.219, 4.244], [5.408, 5.024, 5.305], [6.027, 8.609, 8.71], [9.296, 6.333, 5.782], [6.463, 3.57, 9.534], [3.995, 8.022, 7.015], [2.536, 5.689, 5.949], [0.349, 3.752, 5.779], [9.071, 8.08, 3.273], [7.934, 2.169, 1.351], [0.026, 4.812, 8.277], [0.738, 5.278, 3.517], [3.877, 7.509, 2.225], [0.133, 0.364, 1.711], [6.815, 7.482, 6.354]], "O": [[2.754, 4.928, 1.662], [9.671, 1.589, 6.983], [8.981, 9.12, 5.983], [9.639, 7.795, 0.57], [7.253, 0.319, 3.941], [1.566, 8.251, 2.206], [5.787, 9.977, 6.245], [7.728, 4.529, 6.979], [5.209, 1.776, 4.45], [2.578, 0.672, 3.136], [4.88, 5.715, 0.559], [5.343, 1.918, 1.771], [2.356, 8.268, 4.877], [6.066, 1.061, 9.485], [9.963, 2.361, 9.716], [2.552, 6.893, 9.838], [5.471, 5.471, 8.048], [4.949, 9.158, 3.725], [5.61, 4.013, 2.953], [3.897, 3.37, 6.917], [7.842, 5.008, 3.731], [7.86, 2.504, 5.282], [2.916, 3.781, 4.52], [0.219, 4.928, 0.906], [8.697, 0.074, 9.468], [3.892, 9.685, 0.162], [6.208, 8.825, 1.311], [1.461, 7.753, 7.473], [7.447, 5.964, 9.882], [1.463, 2.837, 2.364], [8.948, 7.746, 8.09], [1.754, 0.367, 8.287], [6.243, 6.813, 3.195]], "Sc": [[3.903, 2.551, 3.013], [8.725, 4.083, 9.824], [0.612, 6.569, 9.164], [7.76, 8.005, 9.753], [2.935, 8.725, 8.714], [9.929, 9.717, 7.81], [7.083, 2.502, 3.337]], "Si": [[0.048, 8.574, 1.963], [1.041, 1.271, 2.887], [5.61, 8.468, 7.076], [6.219, 5.274, 3.775], [8.491, 7.631, 6.496], [6.399, 2.25, 0.581], [9.335, 4.904, 6.727], [1.504, 4.73, 4.895], [6.009, 5.209, 9.538], [5.398, 8.019, 2.557], [3.837, 4.542, 5.768], [5.462, 9.584, 9.937], [5.779, 0.258, 4.628], [9.47, 2.25, 5.496], [1.22, 4.508, 2.101], [9.161, 1.206, 0.576], [3.466, 6.327, 1.1], [2.601, 7.439, 6.235]]}}, "structure_relaxed_by_dft": {"cubic_cell_side_angstrom": 9.994, "positions_angstrom": {"Al": [[8.927, 9.611, 4.257], [9.224, 6.291, 3.921], [2.83, 8.704, 3.251], [6.433, 5.737, 6.609]], "La": [[6.162, 2.618, 7.209], [1.524, 2.712, 8.127]], "N": [[9.991, 1.254, 4.254], [5.433, 5.011, 5.259], [6.093, 8.607, 8.685], [9.344, 6.354, 5.805], [6.494, 3.59, 9.532], [4.002, 8.049, 7.026], [2.593, 5.695, 5.956], [0.382, 3.764, 5.83], [9.117, 8.071, 3.265], [7.729, 2.031, 1.446], [0.041, 4.844, 8.305], [0.787, 5.294, 3.555], [3.883, 7.466, 2.236], [0.075, 0.376, 1.744], [6.824, 7.474, 6.31]], "O": [[2.724, 4.927, 1.638], [9.716, 1.586, 7.024], [9.005, 9.128, 5.984], [9.68, 7.808, 0.541], [7.305, 0.298, 3.961], [1.589, 8.275, 2.161], [5.789, 9.986, 6.22], [7.758, 4.558, 6.99], [5.267, 1.725, 4.32], [2.56, 0.678, 3.141], [4.859, 5.716, 0.519], [4.91, 2.093, 1.45], [2.339, 8.238, 4.868], [6.05, 1.075, 9.454], [9.801, 2.39, 9.792], [2.545, 6.885, 9.824], [5.464, 5.442, 8.0], [4.997, 9.1, 3.728], [5.734, 3.954, 2.91], [3.932, 3.348, 6.914], [7.887, 4.998, 3.788], [7.899, 2.491, 5.373], [2.935, 3.766, 4.536], [0.148, 4.938, 0.997], [8.631, 0.073, 9.499], [3.915, 9.662, 0.118], [6.203, 8.82, 1.281], [1.476, 7.767, 7.462], [7.424, 5.976, 9.854], [1.449, 2.841, 2.363], [8.937, 7.752, 8.092], [1.686, 0.367, 8.399], [6.285, 6.768, 3.118]], "Sc": [[3.861, 2.522, 2.982], [8.722, 4.168, 9.829], [0.64, 6.622, 9.108], [7.771, 8.002, 9.776], [2.92, 8.719, 8.718], [9.904, 9.731, 7.855], [7.178, 2.52, 3.442]], "Si": [[0.071, 8.577, 1.945], [1.026, 1.28, 2.885], [5.631, 8.472, 7.066], [6.266, 5.247, 3.737], [8.499, 7.648, 6.491], [6.262, 2.284, 0.576], [9.359, 4.928, 6.746], [1.55, 4.73, 4.929], [5.997, 5.218, 9.502], [5.411, 7.985, 2.527], [3.878, 4.527, 5.768], [5.472, 9.574, 9.89], [5.826, 0.219, 4.597], [9.515, 2.258, 5.539], [1.208, 4.522, 2.128], [9.031, 1.194, 0.638], [3.453, 6.32, 1.084], [2.624, 7.444, 6.235]]}}, "run_times": ["a learned potential's quench at 7 K/ps in LAMMPS, 4 melts to a run, 4 runs (397 to 402 atoms): 4,803 to 4,927 s each on 4 vCPUs (AMD EPYC).", "a learned potential's quench of 6 small cells in LAMMPS (79 atoms): 211 s on 4 vCPUs (AMD EPYC).", "r²SCAN relaxation, 6 runs (79 to 81 atoms): 21 to 102 s each on 16 vCPUs (Intel Xeon).", "r²SCAN single point, 6 runs (79 to 81 atoms): 6 to 10 s each on 16 vCPUs (Intel Xeon).", "HSE06 single point, 6 runs (79 to 81 atoms): 17 to 40 s each on 16 vCPUs (Intel Xeon)."]}